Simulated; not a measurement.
{"formula": "MoO3", "space_group": "P2_1/c", "property": "elastic stiffness", "method": {"name": "r²SCAN, from the stresses under strains of about 1% with the atoms relaxed, at 0 K", "program": "dft", "known_error": "In our tests of r²SCAN on semiconductors and insulators without moments, the bulk modulus was typically 6% from the measured one (167 crystals), and the shear modulus 4%, mostly too high (57)."}, "notes": ["The constants are the independent ones, in Voigt's notation, with x along a and y in the plane of a and b.", "The first three moduli are a polycrystal's, as Hill's means of Reuss's and Voigt's bounds, and they give the sound speeds and the Debye temperature. The hydrostatic bulk modulus is a single crystal's, in the limit of zero pressure. The minimum conductivity is Cahill's estimate of what vibrations alone would carry in the same solid fully disordered, at high temperature, and isn't the crystal's.", "An elastically stable crystal can still have unstable vibrations.", "The remaining notes are on the crystal's structure and ground state.", "A crystal with this formula and space group has been made, but this one began from another, predicted structure, and needn't have the same arrangement of atoms.", "The gap in r²SCAN is typically 20 to 30% too narrow, by our tests."], "caution": "Some of these results are doubtful; see the notes after them.", "values": {"bulk_modulus_GPa": 32.3, "shear_modulus_GPa": 39.7, "young_modulus_GPa": 84.5, "poisson_ratio": 0.06, "elastically_stable": true, "elastic_constants_GPa": {"C11": 85.1, "C12": 10.1, "C13": 25.4, "C22": 67.9, "C23": -19.0, "C33": 171, "C44": 46.6, "C55": 48.3, "C66": 25.7, "C15": -22.4, "C25": -21.1, "C35": -17.1, "C46": 8.7}, "density_g_per_cm3": 4.39, "hydrostatic_bulk_modulus_GPa": 24.8, "bulk_modulus_bounds_GPa": [24.8, 39.7], "shear_modulus_bounds_GPa": [34.8, 44.7], "universal_anisotropy_index": 2.0, "bulk_over_shear_modulus": 0.81, "young_moduli_along_x_y_z_GPa": [72.7, 54.3, 149], "linear_compressibilities_along_x_y_z_per_TPa": [11.4, 20.7, 8.15], "longitudinal_sound_speed_km_per_s": 4.41, "transverse_sound_speed_km_per_s": 3.01, "mean_sound_speed_km_per_s": 3.28, "debye_temperature_K": 409, "minimum_lattice_thermal_conductivity_W_per_m_K": 1.0}, "measured": ["Measured on MoO3 (Pnma): Debye temperature 340 K (calorimetric, specific heat).", "Measured on MoO3 (molybdite, orthorhombic, Pnma): density 4.692 g/cm³ (294 K).", "Measured on MoO3 (orthorhombic, Pnma): density 4.69 g/cm³.", "Measured on MoO3 (orthorhombic, Pnma): density 4.71 g/cm³."], "structure": {"cell": {"a": 5.53, "b": 5.484, "c": 7.183, "beta": 91.26}, "sites": [["Mo", "4e", 0.2437, 0.1665, 0.2411], ["O", "4e", 0.0238, 0.505, 0.2846], ["O", "4e", 0.2537, 0.1884, 0.5033], ["O", "4e", 0.4597, 0.5574, 0.7151]], "relaxed_in": "r²SCAN", "starting_structure": "a guess, made by putting other elements into another crystal's structure, and relaxing or resizing it with learned potentials"}, "ground_state": {"method": "r²SCAN", "program": "dft", "energy_above_hull_meV_per_atom": 0, "magnetic_order": "none"}, "notes_on_the_results": {"notes": ["The crystal is so anisotropic that its polycrystal's bulk modulus, and what follows from that, is only a rough guide."]}, "run_times": {"this_property": ["r²SCAN relaxation in a fixed cell for the elastic constants, 9 runs (16 atoms, 96 k-points): from 7 s (2 steps) to 41 s (6 steps) on 16 vCPUs, summing to 2.5 min."]}}